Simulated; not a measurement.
{"formula": "BaCrCoP2", "space_group": "I-4m2", "property": "Bader charges", "method": {"name": "r²SCAN, with Bader's analysis of the density", "program": "our DFT code", "known_error": "In our tests on over 100 crystals, our DFT code's and VASP's mean charges of an element differed by 0.01 e in the median, and by about 0.3 e at most, in perchlorates, where our DFT code's match a calculation with all the electrons."}, "notes": ["A Bader charge is not an oxidation state: in a salt it's usually smaller, and in an alloy it also counts how the atoms share the space.", "Our own script averages the atoms' charges, and gives any maximum of the density on a bond between two like atoms of a non-metal or metalloid to those atoms.", "Electrons between the atoms, as in an electride, count as an atom's unless the density has a maximum there.", "The remaining notes are on the crystal's structure and ground state.", "r²SCAN can give a metal moments that are too large, or that the real one lacks, and can choose the wrong order."], "caution": "The crystal's structure or ground state is in some doubt; see the notes after the results.", "values": {"mean_charges_e": {"Ba": 1.33, "Cr": 0.91, "Co": 0.18, "P": -1.21}, "mean_basin_volumes_Å3": {"Ba": 25.6, "Cr": 11.2, "Co": 12.9, "P": 23.3}}, "structure": {"cell": {"a": 3.908, "c": 12.622}, "sites": [["Ba", "2a", 0, 0, 0], ["Cr", "2c", 0, 0.5, 0.25], ["Co", "2d", 0, 0.5, 0.75], ["P", "4e", 0, 0, 0.3455]], "relaxed_in": "r²SCAN", "starting_structure": "a guess, made by putting other elements into another crystal's structure, and relaxing or resizing it with learned potentials"}, "ground_state": {"method": "r²SCAN", "program": "our DFT code", "energy_above_hull_meV_per_atom": 0, "magnetic_order": "ferrimagnetic", "kind_of_order_is_decided_in_this_method": false}, "notes_on_the_results": {"notes": ["The remaining notes are on the crystal's structure and ground state.", "The magnetic order is undecided, since the lowest states are too close to rank with confidence."]}, "run_times": {"this_property": ["Our DFT code, r²SCAN single point with Bader charges (5 atoms, 1,024 k-points, spin-polarised): 99 s on 4 vCPUs (AMD EPYC)."]}}